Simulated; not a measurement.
{"film": "amorphous In–Ga–Zn oxide (In:Ga:Zn = 3:2:1)", "defect": "an added N₂ molecule", "series": "N₂ molecules in amorphous In–Ga–Zn oxide (In:Ga:Zn = 3:2:1), from site to site", "method": "Plane-wave PAW DFT in our DFT code, at the one k-point (¼, ¼, ¼) and at the film's own fixed lattice. r²SCAN found the structures, with the middle of a smooth cutoff at 330 eV in the searches and then at 540 eV. HSE06, DD-PBE0 and HISS are single points at those structures, at 510 eV. DD-PBE0 has 1/ε∞ = 0.267 of exact exchange, by the film's calculated ε∞, and HISS is a double range-separated hybrid. An even number of electrons was relaxed without spin, and then tested for a lower magnetic state in r²SCAN, but not in the hybrids. \"HSE06, relaxed\" is no single point, but has each structure converged again in HSE06. At each charge DFT relaxed starting structures about the site. Where a first round of those gave a form of the wanted sort, with an even number of electrons, a learned potential proposed more. The lowest form of that sort was taken, which needn't be the lowest in the cell. Where hops were searched, it then settled, step by step, into any lower minimum that it reaches with its charge kept, either over less than 0.2 eV or, if that minimum is no hop away, by a way no higher than its lowest hop. The film wasn't annealed about it. Only whole, neutral N₂ was searched. The first starts lay within about 3.5 Å of the chosen O, and were followed wherever they relaxed to. No dispersion correction was added, which would lower a molecule's energy in the film. Its turning and rattling are treated as harmonic vibrations, which is crude in a wide void. A hop moves the defect by over 1.5 Å, or changes which anions are bonded to each other. It keeps its charge all the way, and in r²SCAN has a barrier back of at least 0.15 eV. Ways on which the charge leaves for a band weren't aimed at, and don't count. A hop may only cross the void that it's in, and leaving that can take several times as much, so the lowest doesn't show how mobile it is. It starts beside its cell's widest void, so the barriers to leaving that are probably higher than those between narrower places. A hop's barrier is r²SCAN's highest saddle over the start, with no zero-point energy or correction for images. Where it has several, those within 0.1 eV of that one were tested too, and some lower ones, as where its prefactor is large. Its rate adds the waiting time over any of them that lengthens the wait by a quarter or more in some method. An untested one may still be the slowest. A rate is along that one way, and counts no time in any minimum but the start. A hop's end may fall further. A single hop may be undone, so these aren't the activation energies of diffusion. Climbing-image nudged elastic bands (NEBs) ran towards the likeliest neighbouring minima. A saddle was sought at each hump, and any that converged was relaxed down both sides, until saddles, or NEBs with no hump, joined the two ends, or a few rounds had run. The lowest hops found are given, with each sort of end in turn. Rates are from harmonic transition-state theory with quantum modes and no thermal expansion, times Skodje and Truhlar's tunnelling factor for a parabolic barrier. A prefactor is one saddle's rate divided by exp(−barrier/kT), so it includes the zero-point energy, which the barrier leaves out. Every method's rate has r²SCAN's prefactor, in which any other mode within 15 cm⁻¹ of zero counts as 15. The modes are the whole cell's, at the lower cutoff. Structures and charges are r²SCAN's. A way that was still unjoined after a few rounds of NEBs was dropped, unless those put it under every joined hop, in which case more were run. In, Ga and Zn count as bonded to O, F or N within 2.65, 2.35 and 2.5 Å, and to Cl within 0.35 more. Two anions are bonded within 2.1 Å, or 2.3 with Cl. A metal's count of O leaves out an added O₂. Its bond to O is broken or made if it passes that length by 0.15 Å on both sides.", "film's_making": "The film is modelled by 8 cubic, periodic and stoichiometric cells of 174 atoms, with no surface and no hydrogen of their own. A learned potential cooled each from a melt, at 10 K/ps from 1,900 to 700 K, at no pressure. r²SCAN relaxed the cells to zero pressure, though a cube keeps a shear stress of about 1 GPa, and aged them: it put a vacancy (neutral, and +2) or a proton at each O, or a hydride beside each metal atom, relaxed, undid that and relaxed again, and kept any form that was over 0.04 eV lower with no O–O or metal–metal bond. A wider search can still find lower ones. A sputtered or ALD film isn't made so, and its structure may differ.", "known_errors": "At 14 sites of seven such defects in two compositions, r²SCAN's search was repeated with about twice the starts and paths. Two, of F and Cl in an O's place, found lower starts and hadn't ended. Of the others' 14 lowest barriers, eight stayed within 0.05 eV, and six fell, by 3 to 23%, so a lower hop is often missed. Converged again in cells four times as large, in r²SCAN at the lower cutoff, 13 barriers moved by 0.06 eV (root mean square; 4% of their mean), and one of them by about 20%. Another, which moves 26 atoms, didn't converge there. At the same structures, 94 r²SCAN barriers, none of them O₂'s, differed in VASP by 0.05 eV (root mean square; 4% of their mean), and the oxide ion's by 9%. Against the RPA at the same structures, 131 barriers of F, Cl, N₂ and the oxide ion differed by 8% in r²SCAN, 4% in HSE06, 5% in DD-PBE0 and 14% in HISS (root mean squares, over their mean of 1.3 eV). These defects' prefactors weren't tested, and nor was the harmonic approximation.", "lab_check": "We know of no measured barrier or rate that is surely this defect's, so these values are unchecked.", "cell": {"atoms": "In36 Ga24 Zn12 O102", "side_Å": 13.09, "film's_density_g/cm³": 6.15}, "site": "cell 6, site 107, an O that was chosen beside its cell's widest void", "charges": [{"charge": "0", "start": {"it_is": "an N₂ molecule", "bonds": ["N–N at 1.098 Å"], "its_anions": [{"atom": "N", "its_metals_(and_how_many_O_each_has)": "none", "Bader_charge_e": -0.04}, {"atom": "N", "its_metals_(and_how_many_O_each_has)": "none", "Bader_charge_e": -0.09}]}, "search": "12 relaxations at neighbouring places, 17 NEBs and 8 saddles, some of which may be the same", "hops": [{"hop": "N₂ moves to another place", "its_move_Å": 5.16, "saddles_on_the_way": 1, "film's_change": {"furthest_move": "N by 5.20 Å", "move_over_0.5_Å": "2 N and 2 O", "bonds_broken": "2 In–O", "bonds_made": "1 In–O and 1 Zn–O"}, "saddle": {"its_unstable_mode_moves_most": "N", "bonds": ["N–N at 1.101 Å"], "its_anions": [{"atom": "N", "its_metals_(and_how_many_O_each_has)": "In at 2.59 Å (5 O)", "Bader_charge_e": -0.15}, {"atom": "N", "its_metals_(and_how_many_O_each_has)": "In at 2.45 Å (5 O)", "Bader_charge_e": -0.07}], "atoms_within_3.5_Å_of_the_moving_N_xyz": "N 0.00 0.00 0.00; N -0.50 0.98 -0.01; O 0.94 -1.71 1.39; O -0.39 -1.67 -1.71; In -0.85 -2.28 0.32; O 1.31 1.95 1.13; In -1.11 0.22 -2.40; Ga 1.29 2.35 -0.71; O -2.54 -1.03 0.44; O 0.45 1.68 -2.23; Ga -2.87 0.79 0.56; In 1.78 -0.10 2.49; O -2.69 1.23 -1.26; O -1.89 1.95 1.77; Ga -0.14 2.33 2.26", "imaginary_wavenumber_cm⁻¹": 250}, "end": {"it_is": "an N₂ molecule", "bonds": ["N–N at 1.099 Å"], "its_anions": [{"atom": "N", "its_metals_(and_how_many_O_each_has)": "none", "Bader_charge_e": -0.09}, {"atom": "N", "its_metals_(and_how_many_O_each_has)": "In at 2.54 Å (6 O)", "Bader_charge_e": -0.08}]}, "end_over_the_start_eV": {"r²SCAN": 0.75, "HSE06": 0.8, "DD-PBE0": 0.8, "HISS": 0.85, "HSE06, relaxed": 0.8}, "barrier_eV": {"r²SCAN": 2.64, "HSE06": 2.76, "DD-PBE0": 2.79, "HISS": 2.99, "HSE06, relaxed": 2.72}, "barrier's_range_across_methods": {"eV": 0.35, "percent_of_their_mean": 13}, "zero-point_change_eV": -0.03, "rates": {"100 °C": {"prefactor_THz": 12.0, "log10_of_the_rate_per_second": {"r²SCAN": -22.5, "HSE06": -24.2, "DD-PBE0": -24.6, "HISS": -27.3, "HSE06, relaxed": -23.7}, "range_in_decades": 4.7}, "250 °C": {"prefactor_THz": 11.0, "log10_of_the_rate_per_second": {"r²SCAN": -12.4, "HSE06": -13.6, "DD-PBE0": -13.8, "HISS": -15.8, "HSE06, relaxed": -13.2}, "range_in_decades": 3.4}, "400 °C": {"prefactor_THz": 9.8, "log10_of_the_rate_per_second": {"r²SCAN": -6.8, "HSE06": -7.7, "DD-PBE0": -7.9, "HISS": -9.4, "HSE06, relaxed": -7.4}, "range_in_decades": 2.6}}}], "barriers_of_the_other_hops_that_were_found,_in_r²SCAN_at_the_lower_cutoff_eV": [3.18]}], "note_on_the_runs": "A run of rough relaxations has up to four, with the time of all and the steps of the longest.", "run_times": ["rough r²SCAN relaxations of a search, in our DFT code, 3 runs (176 atoms): 665 to 845 s each on 4 vCPUs (AMD EPYC).", "rough r²SCAN bands, with their saddles and descents, in our DFT code, 17 runs (176 atoms): 467 to 6,920 s each on 4 vCPUs (AMD EPYC, AMD EPYC 9755, Intel Xeon).", "r²SCAN saddle search and single point, in our DFT code (176 atoms): 749 s on 8 vCPUs (AMD EPYC 9755).", "single points in HSE06, DD-PBE0, HISS, with the search for lower states, in our DFT code, 2 runs (176 atoms): 41 to 44 s each on one H100.", "HSE06 saddle search and single point, in our DFT code (176 atoms): 88 s on one H100.", "r²SCAN relaxation and single point, in our DFT code (176 atoms): 233 s on 8 vCPUs (AMD EPYC).", "HSE06 relaxation and single point, in our DFT code (176 atoms): 26 s on one H100.", "the whole cell's rough r²SCAN force constants, by finite differences, in our DFT code, 2 runs (176 atoms): 216 to 221 s each on one H100."]}